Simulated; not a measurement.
{"formula": "Li2AgP2O7", "space_group": "C2/c", "property": "Bader charges", "method": {"name": "r²SCAN, with Bader's analysis of the density", "program": "our DFT code", "known_error": "In our tests on over 100 crystals, our DFT code's and VASP's mean charges of an element differed by 0.01 e in the median, and by about 0.3 e at most, in perchlorates, where our DFT code's match a calculation with all the electrons."}, "notes": ["Sites are numbered by element in the order of the structure's list, and are given only where an element's atoms differ by 0.05 e or more.", "A Bader charge is not an oxidation state: in a salt it's usually smaller, and in an alloy it also counts how the atoms share the space.", "Our own script averages the atoms' charges, and gives any maximum of the density on a bond between two like atoms of a non-metal or metalloid to those atoms.", "The remaining notes are on the crystal's structure and ground state.", "r²SCAN can choose the wrong magnetic order, or give one to a crystal that really has none."], "caution": "The crystal's structure or ground state is in some doubt; see the notes after the results.", "structure": {"cell": {"a": 15.496, "b": 5.063, "c": 8.835, "beta": 115.65}, "sites": [["Li", "8f", 0.1913, 0.1433, 0.0515], ["Ag", "4a", 0, 0, 0], ["P", "8f", 0.1046, 0.3711, 0.3148], ["O", "4e", 0, 0.5087, 0.25], ["O", "8f", 0.1089, 0.1555, 0.4392], ["O", "8f", 0.1105, 0.2527, 0.1596], ["O", "8f", 0.1767, 0.4132, 0.8891]], "relaxed_in": "r²SCAN", "starting_structure": "a guess, made by putting other elements into another crystal's structure, and relaxing or resizing it with learned potentials"}, "values": {"mean_charges_e": {"Li": 0.91, "Ag": 1.09, "P": 3.87, "O": -1.52}, "charges_of_unlike_sites_e": {"O1": -1.61, "O2": -1.48, "O3": -1.46, "O4": -1.58}, "mean_basin_volumes_Å3": {"Li": 3.2, "Ag": 18.6, "P": 2.9, "O": 17.4}}, "ground_state": {"method": "r²SCAN", "program": "our DFT code", "energy_above_hull_meV_per_atom": 0, "magnetic_order": "antiferromagnetic"}, "notes_on_the_results": {"notes": ["The basins leave out 2% of the cell, where the density is under 0.001 electrons per bohr³.", "The remaining notes are on the crystal's structure and ground state.", "Without a U, the gap in r²SCAN of a compound with moments on an open d shell can be several times too narrow."]}, "run_times": {"this_property": ["Our DFT code, r²SCAN single point with Bader charges (24 atoms, 135 k-points, spin-polarised): 34 s on 16 vCPUs (AMD EPYC)."]}}